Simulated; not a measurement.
{"step": "Al(CH3)ClI* → AlClI* + CH3*", "face": "Al₃Sc(111)", "method": "r²SCAN+rVV10 single points in two plane-wave PAW programs, our DFT code and VASP 6.6.1 (at 600 eV, mostly on its GW or hard potentials, with real-space projectors and from a rough start in RPBE), on a saddle and the minima on its two sides, as rev-vdW-DF2 made them from a learned potential's path. They share the slab of 64 atoms, the k-mesh and the smearing. Both values are without spin, so that they can be compared. rev-vdW-DF2 found no moment at the saddle, though r²SCAN may have a lower, magnetic state. The minima needn't be the lowest states of the reactants and products, and a star marks what is adsorbed. This tests the programs, and says nothing of the functional's own error.", "bonded": {"before": "Al to 2 Al and 1 Sc; Cl to 1 Sc; I to 1 Sc", "top": "Al to 2 Al and 1 Sc; C to 1 Al; I to 1 Sc", "after": "Al to 2 Al and 1 Sc; C to 1 Al and 1 Sc; H to 1 Sc; I to 1 Sc"}, "top_above_the_minimum_before_it_eV": {"our DFT code": 0.726, "VASP": 0.708, "difference": "0.018 eV, 2.5% of their mean size"}, "top_above_the_minimum_after_it_eV": {"our DFT code": 0.582, "VASP": 0.58, "difference": "0.002 eV, 0.3% of their mean size"}, "run_times": ["r²SCAN+rVV10 single point on a slab in our DFT code, with a search for lower electronic states, 3 runs (71 atoms): 112 to 161 s each on 16 vCPUs (AMD EPYC)."]}